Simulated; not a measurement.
{"reaction": "ReCl5 + SiHCl3 → Re(SiCl3)Cl4 + HCl", "what": "Silylation in the gas: the SiCl3 of SiHCl3 takes the place of Cl on Re, and that leaves with its H.", "about": "One reaction of two uncharged molecules in the gas. The first is a precursor for atomic layer or chemical vapour deposition, a fragment of one or the product of its earlier exchanges, and the other a co-reactant, etchant, by-product or radical that it may meet. Such reactions run where doses overlap, and are only analogues of those on a surface. The reaction was listed by rule, so the same pair may react faster in another way, and its molecules may never have been made. Each is taken as a monomer, though some, such as BH3 and many of Al's, dimerise. Formulas show which atoms are joined, and no multiple bonds.", "method": {"program": "PySCF 2.15.1, in Gaussian basis sets with density fitting. Elements beyond Kr have scalar-relativistic core potentials, and lighter ones no relativity.", "search": "The learned potential OrbMol-v2 searched each molecule's shapes, conformers and spins. It sought the path from random guesses with the bonds half made, and by drawing the free molecules together, and followed each saddle down on both sides. Isomers of one complex are taken to interconvert freely.", "structures": "The lowest few forms of each molecule and the lowest path's saddles were relaxed in ωB97X-D3(BJ), in def2-TZVP with def2-SVP on C and H. So were that path's intermediates, and the reactants' complex and the deepest one where the potential binds them by over 34 kJ/mol, in one whole spin. That functional also gave the harmonic vibrations (by finite differences), the dipoles, the Mayer bond orders and the Hirshfeld charges, whose free atoms are spherical, spin-restricted Hartree–Fock ones.", "energies": "Single points on those structures in def2-TZVPD, with no counterpoise correction. ωB97M-V is the main method, and each molecule has the spin that is lowest in it. Open shells are unrestricted, and so is a singlet saddle, pair's complex or molecule with a partly filled d shell, where ωB97X-D3(BJ) finds that lower. Those states were tested for stability only in that functional, from which the others start. The d⁰ molecules of Cr, Ru and Os were tested too, unless a doubt says otherwise, but are taken as open shells only where all four functionals prefer that by 8 kJ/mol or more, since exact exchange favours it. Other singlet molecules are restricted and untested. r²SCAN has no exact exchange, and usually puts barriers too low. Spin–orbit coupling is left out, but for the levels of free O, OH and halogen atoms, which are from separate first-order PBE0 runs in our DFT code.", "CCSD(T)": "On restricted Hartree–Fock orbitals with a frozen core, in def2-TZVPP, plus MP2's change on going to def2-QZVPP. It isn't extrapolated to a complete basis. Transition metals' outer s and p shells, and the d shells of Ga to Br and In to I, are correlated in these valence bases with no counterpoise correction, which overbinds their saddles and complexes (by up to 26 kJ/mol, or 39%, in a few tests in MP2).", "thermal_terms": "Ideal gases at 1 bar, of rigid rotors with unscaled harmonic vibrations, each in one conformer. The entropy of modes under about 100 cm⁻¹ is damped by Grimme's formula. All the methods share these terms.", "rates": "Transition-state theory from the free reactants over each saddle, with Eckart's tunnelling. That is in series with their meeting, as hard spheres 5 Å across, and with the products' parting, by detailed balance with such a meeting (or for a single product, with its falling apart at kT/h). They're forward rates, in the limit of high pressure, with any complex in a steady state. An error of 10 kJ/mol changes one eightfold at 300 °C. The shared entropies' error can be tenfold too, and isn't in the spread."}, "known_errors": ["Against measurements on small molecules, ωB97M-V missed three of our five marks. Its reaction enthalpies are off by 7 kJ/mol on average (8%) in 27 cases with no transition metal, which passed, and by 20 (24%) in 14 with one, which missed. Its 16 rates of abstraction are off threefold on average, which passed. Its 12 other rates are off twentyfold, and their changes between like cases by 106%, which missed. The worst are its only two of transition metals: Ti(NMe2)4 with NH3 is ten million times too slow, for no known reason, and Fe(CO)4 with H2, which changes spin, 20,000 times too fast. Its 20 activation energies are off by 7 kJ/mol (42%), which missed. In that order CCSD(T), which lacks that Ti case, is off by 6%, 16%, elevenfold, eightfold and 21%. Four more cases have no calculated rate. Nearly all the rates are of silanes and germanes, and none is of Mo, W, Ru, Rh or Ir, nor of an exchange between centres, a silylation, an addition to an oxo or a transfer of O.", "In 47 random cases with a rate, most of them small, a separate search from other random starts gave one over ten times higher in 1 (2%), by 300,000 times, and over ten times lower in 2.", "DFT refines only the potential's lowest saddle for a stage, unless that fails. "], "molecules": {"ReCl5": {"spin": "triplet", "other_spins_over_it_kJ_mol": {"singlet, as one determinant that mixes spins (⟨S²⟩ is 1.00 in ωB97M-V), so the pure spin's gap can be twice this": {"ωB97M-V": 32.3, "PW6B95-D3(BJ)": 27.5, "PBE0-D3(BJ)": 29.9, "r²SCAN-D4": 32.7}}, "reacting_bonds": ["Re–Cl 2.29 Å, order 1.04"], "charges_e": ["Re +0.46"], "dipole_D": 0.01, "symmetry_number": 6}, "SiHCl3": {"spin": "singlet", "reacting_bonds": ["H–Si 1.47 Å, order 0.94"], "dipole_D": 0.83, "symmetry_number": 3}, "Re(SiCl3)Cl4": {"spin": "triplet", "other_spins_over_it_kJ_mol": {"singlet, as one determinant that mixes spins (⟨S²⟩ is 0.96 in ωB97M-V), so the pure spin's gap can be twice this": {"ωB97M-V": 31.0, "PW6B95-D3(BJ)": 26.1, "PBE0-D3(BJ)": 29.0, "r²SCAN-D4": 31.8}}, "reacting_bonds": ["Re–Si 2.43 Å, order 0.90"], "charges_e": ["Re +0.31"], "dipole_D": 2.07, "symmetry_number": 1}, "HCl": {"spin": "singlet", "reacting_bonds": ["H–Cl 1.28 Å, order 0.99"], "dipole_D": 1.26, "symmetry_number": 1}}, "reaction_enthalpy_at_298_K_kJ_mol": {"ωB97M-V": 42.1, "PW6B95-D3(BJ)": 40.5, "PBE0-D3(BJ)": 42.1, "r²SCAN-D4": 57.3, "CCSD(T)": 45.6, "range": "16.8 kJ/mol, 37% of their mean size", "signs": "agree"}, "of_which_zero_point_kJ_mol": -6.2, "reaction_entropy_at_298_K_J_mol_K": -14.1, "ωB97M-V_reaction_free_energy_at_1_bar_kJ_mol": {"100 °C": 48.1, "200 °C": 50.4, "300 °C": 52.7, "400 °C": 55.1}, "paths": [{"whole_spin": "triplet", "tries": 192, "path": "The lowest found. A lower one may exist.", "stages": [{"saddle_between": "the reactants' complex and the products' complex, by descents in DFT", "imaginary_mode_cm-1": "807i", "enthalpy_over_the_free_reactants_at_298_K_kJ_mol": {"ωB97M-V": 123.1, "PW6B95-D3(BJ)": 114.3, "PBE0-D3(BJ)": 105.0, "r²SCAN-D4": 108.8, "range": "18.1 kJ/mol, 16% of their mean size", "signs": "agree"}, "of_which_zero_point_kJ_mol": -5.9, "entropy_at_298_K_J_mol_K": -163.6, "parting": ["Re–Cl 2.48 Å, order 0.65", "H–Si 1.82 Å, order 0.25"], "forming": ["Re–Si 2.73 Å, order 0.59", "H–Cl 1.58 Å, order 0.40"], "other_bonds_between_the_two": ["Re–H 1.85 Å, order 0.24"], "charge_on_the_first_reactants_atoms_e": -0.07, "spin_on_them": 1.96, "structure_Å": "Re 0.00 0.00 0.00; Cl 0.07 1.23 1.89; Cl 0.65 -1.88 1.01; Cl 2.17 0.57 -0.45; Cl -0.20 -1.40 -2.03; Cl -2.21 0.35 -0.05; Cl 1.31 1.85 -3.36; Si -0.05 1.99 -1.87; H -0.18 0.17 -1.83; Cl 0.33 3.56 -0.68; Cl -1.85 2.26 -2.76"}], "lowest_complexes_found": [{"what": "the reactants' complex", "enthalpy_over_the_free_reactants_at_298_K_kJ_mol": {"ωB97M-V": -11.3, "PW6B95-D3(BJ)": -14.6, "PBE0-D3(BJ)": -12.8, "r²SCAN-D4": -8.6, "range": "6.0 kJ/mol, 51% of their mean size", "signs": "agree"}, "entropy_at_298_K_J_mol_K": -138.1, "parting": ["Re–Cl 2.30 Å, order 1.02", "H–Si 1.46 Å, order 0.94"], "forming": ["Re–Si 4.81 Å, order 0.00", "H–Cl 3.06 Å, order 0.00"], "charge_on_the_first_reactants_atoms_e": 0.04, "spin_on_them": 2.0}]}], "rates": {"°C": [100, 200, 300, 400], "log10_rate_constant_cm3_per_molecule_and_s": {"ωB97M-V": [-32.1, -28.4, -26.0, -24.3], "PW6B95-D3(BJ)": [-30.9, -27.5, -25.2, -23.6], "PBE0-D3(BJ)": [-29.6, -26.4, -24.4, -22.9], "r²SCAN-D4": [-30.1, -26.9, -24.7, -23.2], "range": [2.5, 2.0, 1.6, 1.4]}, "ωB97M-V_log10_chance_per_collision": [-22.5, -18.8, -16.4, -14.7], "ωB97M-V_limited_at_300_°C_by": "a saddle", "ωB97M-V_tunnelling_factor_at_the_highest_saddle": [1.6, 1.3, 1.2, 1.1]}, "doubts": ["An open 5d shell has strong spin–orbit coupling, which is left out, and can move these energies by tens of kJ/mol."], "notes_on_the_results": {"doubts": ["In the product an atom bridges the metal and a Si (Si–Cl 2.07 Å, order 1.06), which its formula doesn't show."]}, "run_times": ["search over shapes, conformers and spins, with the learned potential OrbMol-v2, 4 runs (2 to 9 atoms): 10 to 70 s each on 4 vCPUs (AMD EPYC).", "ωB97X-D3(BJ) relaxations and vibrations, and single points in four functionals, in PySCF, 2 runs (6 to 9 atoms): 3,505 to 5,826 s each on 16 vCPUs (AMD EPYC).", "ωB97X-D3(BJ) relaxations and vibrations, and single points in four functionals, in PySCF (5 atoms): 83 s on 8 vCPUs (Intel Xeon).", "ωB97X-D3(BJ) relaxations and vibrations, and single points in four functionals, in PySCF (2 atoms): 8 s on 4 vCPUs (AMD EPYC).", "search for a reaction's path, with the learned potential OrbMol-v2, 2 runs (11 atoms): 257 to 479 s each on 16 vCPUs (AMD EPYC).", "ωB97X-D3(BJ) saddle search and vibrations, and single points in four functionals, in PySCF (11 atoms): 7,867 s on 16 vCPUs (AMD EPYC).", "ωB97X-D3(BJ) relaxation of a complex, its vibrations, and single points in four functionals, in PySCF (11 atoms): 3,467 s on 16 vCPUs (AMD EPYC).", "CCSD(T) in a triple-zeta basis, and MP2 in that and a quadruple-zeta one, in PySCF (6 atoms): 4,475 s on 16 vCPUs (AMD EPYC).", "CCSD(T) in a triple-zeta basis, and MP2 in that and a quadruple-zeta one, in PySCF, 2 runs (2 to 5 atoms): 4 to 143 s each on 4 vCPUs (AMD EPYC).", "CCSD(T) in a triple-zeta basis, and MP2 in that and a quadruple-zeta one, in PySCF (9 atoms): 19,203 s on 32 vCPUs (AMD EPYC)."]}